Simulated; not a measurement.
{"formula": "PaAt4", "space_group": "C2/m", "property": "Bader charges", "method": {"name": "r²SCAN+rVV10, with Bader's analysis of the density", "program": "our DFT code", "known_error": "In our tests on over 100 crystals, our DFT code's and VASP's mean charges of an element differed by 0.01 e in the median, and by about 0.3 e at most, in perchlorates, where our DFT code's match a calculation with all the electrons."}, "notes": ["A Bader charge is not an oxidation state: in a salt it's usually smaller, and in an alloy it also counts how the atoms share the space.", "Our own script averages the atoms' charges, and gives any maximum of the density on a bond between two like atoms of a non-metal or metalloid to those atoms.", "The values leave out spin–orbit coupling.", "The remaining notes are on the crystal's structure and ground state.", "Nearly all the compounds of At from which the hull is built are copies of like elements' compounds, so a missing competing phase is likelier than usual.", "Few compounds of Pa have been made, so a missing competing phase is likelier than usual.", "Spin–orbit coupling, left out unless a result names it, is strong in At. In our r²SCAN tests it raised four astatides' formation energies by 0.2 eV per At atom, lowered KAtF₄'s by as much, and narrowed the astatides' gaps by up to 0.9 eV.", "A partly filled 5f shell has several states in r²SCAN, and a calculation can end in one that is up to 0.1 eV per atom above the lowest, with another gap and another ranking of the magnetic orders.", "With moments on an open 5f shell, the gap in r²SCAN+rVV10 was typically one to two thirds of HSE06's in our tests, both without spin–orbit coupling, which may narrow them.", "With spin–orbit coupling a gap in r²SCAN+rVV10 is usually too narrow, so it needn't be nearer the real one than the gap without.", "r²SCAN+rVV10 can choose the wrong magnetic order, or give one to a crystal that really has none."], "caution": "The crystal's structure or ground state is in some doubt; see the notes after the results.", "values": {"mean_charges_e": {"Pa": 1.95, "At": -0.49}, "mean_basin_volumes_Å3": {"Pa": 23.6, "At": 52.2}}, "structure": {"cell": {"a": 12.179, "b": 9.857, "c": 7.907, "beta": 94.89}, "sites": [["Pa", "4i", 0.1968, 0, 0.4421], ["At", "4i", 0.0574, 0, 0.7642], ["At", "4i", 0.3326, 0, 0.1406], ["At", "8j", 0.131, 0.3093, 0.3349]], "relaxed_in": "r²SCAN+rVV10", "starting_structure": "a guess, made by putting other elements into another crystal's structure, with its cell estimated from like compounds, by learned potentials and a fit to DFT's volumes"}, "ground_state": {"method": "r²SCAN+rVV10", "program": "our DFT code", "energy_above_hull_meV_per_atom": 5, "magnetic_order": "antiferromagnetic", "kind_of_order_is_decided_in_this_method": false}, "notes_on_the_results": {"notes": ["The remaining notes are on the crystal's structure and ground state.", "The crystal lies 5 meV per atom above another structure of this formula, one built by analogy with a form of ThI₄, in space group P2_1/c.", "The ground state's moments on protactinium are the spins alone, without the orbital moments that spin–orbit coupling brings. The real moments on protactinium, and their order, may be quite different, or they may vanish.", "The magnetic order is undecided, since the lowest states are too close to rank with confidence.", "The gap depends on the order: in r²SCAN+rVV10 and on the same k-points, another state, with a net moment of 1.0 μB per formula unit, has a gap that is 0.07 eV narrower.", "The ground state's band edges weren't searched for again with spin–orbit coupling, so its gap with that may be too wide."]}, "run_times": {"this_property": ["Our DFT code, r²SCAN+rVV10 single point with Bader charges (20 atoms, 48 k-points, spin-polarised): 8.8 min on 16 vCPUs (Intel Xeon)."]}}